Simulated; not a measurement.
{"property": "nucleation of a metal on a surface: a small cluster, flat against heaped", "metal": "Pt", "atoms": 3, "substrate": "monolayer h-BN", "series": ["Pt clusters on monolayer h-BN, by the number of atoms", "Clusters of 3 atoms on monolayer h-BN, by the metal", "Clusters of 3 Pt atoms, by the substrate"], "slab": "It's one free-standing layer. Its cell has 50 atoms.", "method": "Plane-wave PAW DFT, with a dipole correction, a 2×2 k-mesh and 0.03 eV of Gaussian smearing, from which the energies are extrapolated to none. r²SCAN+rVV10 (cutoff 570 eV) chose the structures. PBEsol (510 eV) and rev-vdW-DF2 (510 eV) relaxed those again wherever they give a value, with no wider search. Each of these has its own lattice constant. In the DFT code each final energy had a search for lower electronic states with collinear spins, which doesn't try every magnetic order. There is no spin–orbit, zero-point or thermal term, and no vibrations were calculated. The free atom is in each method's lowest state, which needn't be the real atom's.", "search": "The learned potentials PET-MAD-S v1.6.0 and PET-OMat-S v1.0.0 (with D3) and a third one relaxed 370 random, grown and altered starts, and any that split or came within 4.3 Å of its periodic image was dropped. r²SCAN+rVV10 at 450 eV on a 1×1 k-mesh shifted off Γ began to relax 17 of their low structures, and went on with 11, of which 6 had the full settings. A potential also chose some of the relaxations' steps, but every structure here ends on DFT's own forces (at most 0.06 eV/Å, or 0.08 in the other relaxed methods).", "definitions": "A cluster is heaped if an atom sits on top of others, or stands over 1.2 Å above one and clearly further from the slab, so an upright one counts. Any other is called flat, and can be tilted, puckered or even three-dimensional. Either may be a saddle. One under which a bond of the slab has parted counts apart, as reacted. Reactions, alloying and defects weren't searched for. But for their difference, the energies are of the lower of flat and heaped, and a positive binding is a gain.", "known_errors": "This method missed our own marks against measurements. In r²SCAN+rVV10, dimers' binding on metals had a median error of 47% (0.09 eV; always guessing the measured median gives 34%), too strong in 6 of 14, with the right sign in 10 of 11 changes over 0.1 eV. Lone atoms' binding, nearly all on metals, had a median error of 26% (0.53 eV; always guessing the measured median gives 15%), too strong in 21 of 26, with the right sign in 48 of 62 changes over 0.1 eV. Whether the flat cluster of six is the lower gave the observed wetting in 50 of 59 pairs, and wrongly said 'wets' in 9 and 'does not wet' in 0, while guessing that metals alone are wetted gets 50. No nitride, silica or passivated face was among these. A search of twice the effort from another seed, on 25 random pairs of this sort, ended over 0.1 eV lower for 8 of 129 structures and as much higher for 1 (by at most 1.2 eV, or 11% of that one's binding against free atoms). It found 6 forms that the first hadn't, and missed 3. With a denser mesh (and a metal one layer thicker) or a wider sheet, the binding per atom of 12 clusters of four against free atoms moved by at most 0.09 eV (2%). Heaped less flat moved by at most 0.11 eV (10% of its mean size), but for one case whose new search missed the lowest heap, by 2.0 eV.", "doubts": ["Some of these results are doubtful; see the notes after them."], "energies_eV": {"heaped less flat, for the whole cluster (positive if flat is lower)": {"r²SCAN+rVV10": -1.63, "PBEsol": -1.71, "rev-vdW-DF2": -1.59}, "binding per atom, against lone adatoms": {"r²SCAN+rVV10": 1.44, "PBEsol": 1.39, "rev-vdW-DF2": 1.34}, "binding of the last atom, against a lone adatom": {"r²SCAN+rVV10": 2.7, "PBEsol": 2.9, "rev-vdW-DF2": 2.62}, "energy per atom over the bulk metal": {"r²SCAN+rVV10": 2.97, "PBEsol": 2.92, "rev-vdW-DF2": 2.76}, "binding per atom, against free atoms": {"r²SCAN+rVV10": 3.14, "PBEsol": 3.49, "rev-vdW-DF2": 3.15}}, "agreement_on_the_sign": {"heaped less flat, for the whole cluster (positive if flat is lower)": "all 3 methods agree", "binding per atom, against lone adatoms": "all 3 methods agree"}, "structures_in_r²SCAN+rVV10": {"surface_cell_ang": [[12.5, 0.0], [6.25, 10.82]], "flat": {"shape": "a line", "raised_atoms": 0, "distances_between_neighbours_ang": [2.42, 2.46], "each_atom's_nearest_in_the_slab_ang": ["N 2.03", "B 2.21", "N 2.31"], "heights_over_the_clean_slab's_highest_atom_but_H_ang": [2.38, 2.67, 2.4], "largest_move_of_a_slab_atom_but_H_ang": 0.5, "bader_charge_e": -0.23, "atoms'_Hirshfeld_moments_muB": [0.2, 0.6, 1.1], "moment_of_the_cell_muB": 2.0, "highest_filled_and_lowest_empty_level_on_the_mesh_from_the_vacuum_eV": [-5.24, -4.45], "binding_within_the_cluster_lifted_off_and_frozen_eV": 6.31, "binding_of_that_frozen_cluster_to_the_slab_eV": 1.5, "distance_to_its_periodic_image_ang": 8.6, "atoms_from_its_middle_ang": ["Pt 2.09 1.22 -0.10", "Pt -0.06 0.08 0.19", "Pt -2.03 -1.30 -0.08"], "nearest_slab_atoms_ang": ["N 1.64 0.97 -2.06", "B 0.29 0.20 -1.99", "N -2.14 -1.21 -2.38", "B 2.90 0.22 -2.27", "B 1.61 2.44 -2.26", "B -0.86 -1.94 -2.42", "B -3.40 -1.93 -2.47", "B -2.14 0.27 -2.46", "N -0.89 0.97 -2.44", "N 0.37 -1.22 -2.41", "N 4.12 0.96 -2.44", "N 2.87 3.13 -2.43", "B 4.12 2.41 -2.48"]}, "heaped": {"shape": "planar", "raised_atoms": 1, "distances_between_neighbours_ang": [2.4, 2.46, 2.46], "each_atom's_nearest_in_the_slab_ang": ["B 4.52", "N 2.23, B 2.45", "N 2.23, B 2.45"], "heights_over_the_clean_slab's_highest_atom_but_H_ang": [4.36, 2.24, 2.24], "largest_move_of_a_slab_atom_but_H_ang": 0.11, "bader_charge_e": -0.08, "atoms'_Hirshfeld_moments_muB": [0.0, 0.0, 0.0], "moment_of_the_cell_muB": 0.0, "highest_filled_and_lowest_empty_level_on_the_mesh_from_the_vacuum_eV": [-4.92, -4.39], "binding_within_the_cluster_lifted_off_and_frozen_eV": 7.44, "binding_of_that_frozen_cluster_to_the_slab_eV": 2.0, "distance_to_its_periodic_image_ang": 10.1, "atoms_from_its_middle_ang": ["Pt -0.21 -0.12 1.41", "Pt 0.70 -0.98 -0.71", "Pt -0.50 1.10 -0.71"], "nearest_slab_atoms_ang": ["N -0.29 1.29 -2.92", "N 0.97 -0.90 -2.92", "B -0.31 -1.62 -2.84", "B -1.56 0.54 -2.84", "B 0.98 0.57 -2.90", "B -0.28 2.75 -2.91", "B 2.24 -1.62 -2.91", "N -1.55 -0.89 -2.96", "N -2.80 1.28 -2.93", "N -0.29 -3.07 -2.93", "N -1.54 3.45 -2.89", "N 2.21 -3.06 -2.89"]}}, "lone_adatom": {"binding_against_the_free_atom_eV": {"r²SCAN+rVV10": 1.71, "PBEsol": 2.1, "rev-vdW-DF2": 1.81}, "in_r²SCAN+rVV10": {"each_atom's_nearest_in_the_slab_ang": ["N 2.00"], "heights_over_the_clean_slab's_highest_atom_but_H_ang": [2.13], "largest_move_of_a_slab_atom_but_H_ang": 0.16, "bader_charge_e": -0.1, "atoms'_Hirshfeld_moments_muB": [0.0], "moment_of_the_cell_muB": 0.0, "highest_filled_and_lowest_empty_level_on_the_mesh_from_the_vacuum_eV": [-5.32, -3.24]}}, "free_atom's_unpaired_electrons": {"r²SCAN+rVV10": 2.0, "PBEsol": 2.0, "rev-vdW-DF2": 2.0, "HSE06+D3(BJ)": 2.0}, "bulk_metal_cohesive_energy_eV": {"r²SCAN+rVV10": 6.11, "PBEsol": 6.41, "rev-vdW-DF2": 5.9}, "clean_slab_in_r²SCAN+rVV10": {"band_edges_from_the_vacuum_on_a_3x3_mesh_through_Gamma_eV": [-6.04, -0.84]}, "other_runs": "Those of the lone adatom, the clean slab and the other references are in this pair's record of two atoms, and each smaller cluster's in its own.", "notes_on_the_results": {"doubts": ["The program questioned the state or energy of the free atom in PBEsol (fractionally_occupied_shell) and the free atom in rev-vdW-DF2 (fractionally_occupied_shell)."]}, "run_times": ["relaxations with a learned potential, and not DFT, 4 runs (53 atoms): 1 to 12 s each on one shared H100.", "search for a cluster's structures on the learned potential PET-MAD-S v1.6.0 (53 atoms): 205 s on 8 vCPUs (Intel Xeon).", "search for a cluster's structures on the learned potential PET-OMat-S v1.0.0 (53 atoms): 193 s on 8 vCPUs (AMD EPYC).", "r²SCAN+rVV10 points of a first look at a cluster, in the DFT code, 8 runs (53 atoms): 47 to 162 s each on 8 vCPUs (AMD EPYC, Intel Xeon).", "r²SCAN+rVV10 points of a first look at a cluster (first steps chosen on PET-MAD-S v1.6.0, corrected to them), in the DFT code, 2 runs (53 atoms): 68 to 267 s each on 8 vCPUs (AMD EPYC, Intel Xeon).", "r²SCAN+rVV10 points of a first look at a cluster (first steps chosen on PET-OMat-S v1.0.0, corrected to them), in the DFT code, 7 runs (53 atoms): 63 to 191 s each on 8 vCPUs (AMD EPYC, Intel Xeon).", "r²SCAN+rVV10 points that relax a cluster (first steps chosen on PET-MAD-S v1.6.0, corrected to them), in the DFT code, 2 runs (53 atoms): 39 to 53 s each on 8 vCPUs (AMD EPYC, Intel Xeon).", "r²SCAN+rVV10 points that relax a cluster (first steps chosen on PET-OMat-S v1.0.0, corrected to them), in the DFT code, 4 runs (53 atoms): 455 to 710 s each on 8 vCPUs (AMD EPYC, Intel Xeon).", "r²SCAN+rVV10 points that relax a cluster, in the DFT code, 5 runs (53 atoms): 17 to 259 s each on 8 vCPUs (AMD EPYC, Intel Xeon).", "r²SCAN+rVV10 points that relax a cluster, with the search for lower states (first steps chosen on PET-MAD-S v1.6.0, corrected to them), in the DFT code, 2 runs (53 atoms): 340 to 2,082 s each on 16 vCPUs (AMD EPYC, Intel Xeon 6975P-C).", "r²SCAN+rVV10 points that relax a cluster, with the search for lower states, in the DFT code, 4 runs (53 atoms): 167 to 636 s each on 16 vCPUs (AMD EPYC, Intel Xeon).", "PBEsol points that relax a cluster, with the search for lower states, in the DFT code, 2 runs (53 atoms): 83 to 128 s each on 16 vCPUs (AMD EPYC 9R45, Intel Xeon 6975P-C).", "rev-vdW-DF2 points that relax a cluster, with the search for lower states, in the DFT code, 2 runs (53 atoms): 136 to 165 s each on 16 vCPUs (Intel Xeon, Intel Xeon 6975P-C).", "r²SCAN+rVV10 single points of a cluster lifted off its slab, with the search for lower states, in the DFT code, 2 runs (3 atoms): 333 to 565 s each on 8 vCPUs (AMD EPYC 9755)."]}